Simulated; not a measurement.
{"formula": "Bi6MgO8(SO4)2", "space_group": "C2", "property": "elastic stiffness", "method": {"name": "r²SCAN, from the stresses under strains of about 1% with the atoms relaxed, at 0 K", "program": "dft", "known_error": "In our tests of r²SCAN on semiconductors and insulators without moments, the bulk modulus was typically 6% from the measured one (167 crystals), and the shear modulus 4%, mostly too high (57)."}, "notes": ["The constants are the independent ones, in Voigt's notation, with x along a and y in the plane of a and b.", "The first three moduli are a polycrystal's, as Hill's means of Reuss's and Voigt's bounds, and they give the sound speeds and the Debye temperature. The hydrostatic bulk modulus is a single crystal's, in the limit of zero pressure. The minimum conductivity is Cahill's estimate of what vibrations alone would carry in the same solid fully disordered, at high temperature, and isn't the crystal's.", "An elastically stable crystal can still have unstable vibrations.", "The values leave out spin–orbit coupling.", "The remaining notes are on the crystal's structure and ground state.", "With spin–orbit coupling a gap in r²SCAN is usually too narrow, so it needn't be nearer the real one than the gap without."], "structure": {"cell": {"a": 15.557, "b": 5.543, "c": 11.347, "beta": 131.85}, "sites": [["Bi", "4c", 0.0221, 0, 0.6947], ["Bi", "4c", 0.1535, 0.5054, 0.6457], ["Bi", "4c", 0.1608, 0.5787, 0.9906], ["Mg", "2a", 0, 0.9898, 0], ["S", "4c", 0.142, 0.4674, 0.2733], ["O", "2b", 0, 0.2774, 0.5], ["O", "2b", 0, 0.7558, 0.5], ["O", "4c", 0.0696, 0.4965, 0.3145], ["O", "4c", 0.093, 0.9313, 0.9436], ["O", "4c", 0.1061, 0.2437, 0.1776], ["O", "4c", 0.1192, 0.6775, 0.1723], ["O", "4c", 0.1622, 0.7286, 0.8111], ["O", "4c", 0.1729, 0.2339, 0.8141], ["O", "4c", 0.2348, 0.9551, 0.5871]], "relaxed_in": "r²SCAN", "starting_structure": "a guess, made by putting other elements into another crystal's structure, and relaxing or resizing it with learned potentials"}, "values": {"bulk_modulus_GPa": 49.0, "shear_modulus_GPa": 27.7, "young_modulus_GPa": 69.9, "poisson_ratio": 0.26, "elastically_stable": true, "elastic_constants_GPa": {"C11": 65.9, "C12": 24.7, "C13": 39.8, "C22": 101, "C23": 24.5, "C33": 105, "C44": 27.5, "C55": 32.8, "C66": 22.7, "C15": 4.3, "C25": -1.8, "C35": 1.3, "C46": -3.6}, "density_g_per_cm3": 7.28, "hydrostatic_bulk_modulus_GPa": 48.0, "bulk_modulus_bounds_GPa": [48.0, 50.0], "shear_modulus_bounds_GPa": [26.6, 28.8], "universal_anisotropy_index": 0.46, "bulk_over_shear_modulus": 1.77, "young_moduli_along_x_y_z_GPa": [47.8, 90.5, 80.0], "linear_compressibilities_along_x_y_z_per_TPa": [10.4, 6.33, 4.12], "longitudinal_sound_speed_km_per_s": 3.43, "transverse_sound_speed_km_per_s": 1.95, "mean_sound_speed_km_per_s": 2.17, "debye_temperature_K": 264, "minimum_lattice_thermal_conductivity_W_per_m_K": 0.68}, "ground_state": {"method": "r²SCAN", "program": "dft", "energy_above_hull_meV_per_atom": 0, "magnetic_order": "none"}, "notes_on_the_results": {"notes": ["The remaining notes are on the crystal's structure and ground state.", "Without spin–orbit coupling, a wide gap in r²SCAN of an oxide of Bi is typically within about 10% of the measured edge of absorption."]}, "run_times": {"this_property": ["r²SCAN relaxation in a fixed cell for the elastic constants, 9 runs (25 atoms, 48 k-points): from 20 s (3 steps) to 72 s (8 steps) on 16 vCPUs (AMD EPYC), summing to 7.0 min."]}}